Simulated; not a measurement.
{"property": "local vibrational modes of a defect", "host": "hafnon, HfSiO₄", "formula": "HfSiO4", "defect": "P on a site of Si paired with a vacancy of O", "symbol": "P_Si–v_O", "charge": "-3", "space_group_of_the_host": "I4_1/amd", "series": ["Local modes of P on a site of Si paired with another defect, in hafnon, HfSiO₄", "Local modes of P_Si–v_O in hafnon, HfSiO₄, by charge", "Local modes of P_Si–v_O(-3) across hosts"], "method": "Every value is calculated by DFT, and not measured, in the plane-wave PAW program VASP 6.6.1, and is in the meta-GGA r²SCAN unless it's under another method's name. The cell has 96 sites, on the lattice of r²SCAN in our DFT code, with one mean-value k-point, a cutoff of 500 eV and the PAW files Hf_sv_GW, O_GW_new, P_GW and Si. Its charge has a uniform background, and its forces no correction for that. Each run began with a rough one in PBEsol, from neutral atoms, whose mismatch in charge can set off a BRMIX warning there. The form and spin that it starts from were the lowest at this charge in HSE06, in a search of many sites, shapes and spins in our DFT code, on an earlier build, in which this charge is stable for some Fermi levels. That leaves out states whose carrier spreads into the host's bands. Such a search misses a lower form in about 4% of cases. r²SCAN relaxed that start, and moved the light atom (P#1) by ±0.02 Å along three axes. The other force constants began as the perfect supercell's in r²SCAN, with guessed springs for new bonds. Those that a local mode needs were then calculated, by further moves along it, until at least 95% of it lay along calculated moves. That analysis is by our own code. To compare methods, the screened hybrid HSE06 and the GGAs PBEsol and RPBE were each set to relax the defect in that cell, and to move it there along the highest of those modes, up to three (only the highest of a degenerate set), allowing for a small change in their shape. All keep that one lattice. Each method's own would change its values. There is no dispersion term, spin–orbit coupling, temperature or zero-point expansion of the lattice.", "lab_check": "For modes of heavier atoms, r²SCAN passed a check against 45 measured lines in semiconductors, with none in an oxide. It found no mode for one. Its harmonic values of the rest were 2.0% off on average and 9% at worst, and its changes between defects in one host were 8% off, with the right sign in 269 of the 270 that were over 3%. HSE06 was about 2% off, and PBEsol and RPBE 3 to 4% too low. Over both H and heavier atoms, 45 isotope shifts were 4.6% off. Most of the measured lines were read in abstracts, reviews and tables, and no mode in a gap of the host's bands was among them.", "known_error": "In 95 defects in oxides, nitrides and other crystals with wide gaps, a cell of about twice this size changed local modes by 0.5% on average and 2.6% at most, but for one that relaxed otherwise. A 2×2×2 k-mesh changed those of about 120 defects by 0.2% on average and 3% at most. Harder PAW files at 950 eV changed 115 defects' modes by 0.5% on average and 7% at most. Moving every atom changed three defects' by at most 0.2%. A mode near a band's edge can count as local in one cell and not in another, and one can be missed if it's weakly localised, above all in a gap, or if it lies mostly on a displaced neighbour. Under 1,000 cm⁻¹ HSE06's values, which come from its forces, are now and then rough. ", "definitions": "A local mode here lies outside the perfect crystal's phonon bands (over 1% above their top, or in a gap and 2.5% clear of them), and has at least 30% of its kinetic energy on the light atoms and their neighbours. The defect's other atoms may have modes of their own, which are given apart, and only where they were calculated and lie over 2% above the bands. The point group is that of the atoms within about 3 Å of the defect, to 0.05 Å. Modes that it makes degenerate are given as one, at their mean, since the cell's shape and its k-points can split them, and can lower the point group too. Wavenumbers are harmonic unless they're called anharmonic, and are for each element's commonest isotope. Whether a mode shows in infrared absorption or Raman scattering isn't calculated. A light atom's force constants and own wavenumbers are with every other atom held, along its three principal axes, and aren't lines of a spectrum. Its quartiles are those of the wavenumbers among which its kinetic energy along that axis is shared once all atoms move. Inside the host's bands these are rough, since they rest mostly on the perfect crystal's force constants, and are no sharp lines. A small v is a vacancy.", "structure_in_r²SCAN": {"shape": "One P lies 0.76 Å from a 3-fold site of O, with 1 O at 1.71 Å and 1 Hf at 2.41 Å. A 4-fold site of Si is empty, 1.17 Å from the P.", "point_group": "C1", "atoms_Å": {"P#1": "0.000 0.000 0.000", "O#2": "0.787 0.719 1.333", "Hf#3": "-0.350 -2.197 -0.923", "O#4": "-0.389 2.412 -0.734", "O#5": "-1.697 1.057 1.683"}, "largest_force_left_eV/Å": 0.006}, "electrons_in_r²SCAN": {"net_spin_μB": 0, "least_gap_within_one_spin_at_the_k_point_eV": 2.09, "energies_of_other_net_spins_above_it_unrelaxed_eV": {"2 μB": 1.52}}, "top_of_the_host's_phonon_bands_in_r²SCAN": "1117 cm⁻¹, from the force constants of a perfect cell of 180 sites. Those lack the long-range field of the longest longitudinal optical waves, which may lie higher, or in a gap. Without that field a gap among the optical bands can also close, and a mode in it then isn't listed.", "local_modes": [{"r²SCAN_wavenumber_cm⁻¹": 708, "degeneracy": 1, "lies": "in the gap between the host's phonon bands, from 681 to 877 cm⁻¹, but so near them that the longest longitudinal optical waves, which the cell lacks, may reach it", "motion": "It mainly stretches O#2–P#1.", "shares_of_its_kinetic_energy": {"O#2": 0.33, "P#1": 0.18, "O#4": 0.12, "O#5": 0.08}, "moves_for_a_longest_of_1": {"P#1": "-0.21 -0.24 -0.43", "O#2": "0.53 0.39 0.75", "O#4": "0.00 -0.62 0.02", "O#5": "0.49 0.01 0.11"}, "changes_of_bonds_with_those_moves": {"P#1–O#2": 1.54, "P#1–Hf#3": -0.44}, "isotopes_in_r²SCAN": [{"change": "¹⁸O in place of ¹⁶O at O#2", "no_value": "It then mixes with other modes, or no longer counts as local."}], "by_method_cm⁻¹": {"r²SCAN": 708, "HSE06": 722, "PBEsol": 691, "RPBE": 695}, "methods'_range_as_%_of_their_mean": 4.3}], "light_atoms_in_r²SCAN": [{"atom": "P#1", "neighbours_Å": {"O#2": 1.707, "Hf#3": 2.408}, "angle_between_them_°": 139, "principal_axes": [{"axis": "-0.32 -0.65 -0.69", "force_constant_eV/Å²": 32.1, "own_wavenumber_cm⁻¹": 531, "quartiles_cm⁻¹": [370, 450, 710]}, {"axis": "0.17 -0.76 0.63", "force_constant_eV/Å²": 14.3, "own_wavenumber_cm⁻¹": 355, "quartiles_cm⁻¹": [250, 330, 400]}, {"axis": "0.93 -0.08 -0.35", "force_constant_eV/Å²": 5.67, "own_wavenumber_cm⁻¹": 223, "quartiles_cm⁻¹": [160, 190, 230]}]}], "bonds_by_method_Å": {"P#1–O#2": {"r²SCAN": 1.707, "HSE06": 1.703, "PBEsol": 1.708, "RPBE": 1.708}}, "host_crystal": {"primitive_cell_Å": ["3.2906 3.2906 2.9854", "-3.2906 -3.2906 2.9854", "3.2906 -3.2906 -2.9854"], "supercell_matrices": {"96 sites": [[-2, 0, 0], [0, 0, -2], [-2, -2, -2]]}}, "run_times": ["r²SCAN relaxation, force constants and local modes, in VASP, in the small cell (95 atoms): 4,216 s on 16 vCPUs (Intel Xeon).", "HSE06 relaxation and displacements, in VASP, in the small cell (95 atoms): 3,675 s on 32 vCPUs (AMD EPYC).", "PBEsol relaxation and displacements, in VASP, in the small cell (95 atoms): 765 s on 16 vCPUs (AMD EPYC).", "RPBE relaxation and displacements, in VASP, in the small cell (95 atoms): 1,090 s on 16 vCPUs (AMD EPYC).", "r²SCAN single point at another spin, in VASP, in the small cell (95 atoms): 210 s on 16 vCPUs (Intel Xeon)."]}